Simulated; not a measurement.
{"material": "P6₃/mmc InSe(0001) on Fm-3m Cs₂PtCl₆(111)", "family": "junctions of semiconductors and insulators", "design": {"substrate": "Cs2PtCl6", "film": "InSe", "fit": 1}, "method": "One abrupt interface between two stoichiometric slabs in vacuum, at 0 K, with the film strained to the substrate. Indices are on the axes of each space group's standard setting. Each crystal was relaxed beforehand in r²SCAN+rVV10 in VASP. The learned potential PET-MAD ranked its faces and endings, and with D3 chose the arrangement, and but for magnetic metals and some other magnets set the film's thinning and inner displacements and each slab's far face, which DFT holds as they are. r²SCAN+rVV10 in our DFT code (PAW, 480 eV, dipole correction) relaxed up to 6 Å on each side of the interface, and the same atoms of each slab alone, for up to three pairs of endings. The values are those of the pair with the highest work of separation less the cost of its two cuts, which is the potential's less what the bare slabs gain in DFT. Band edges are those of the unstrained bulk crystals in HSE06, plus any spin–orbit shift from r²SCAN in VASP, lined up by the atoms' potentials in each slab's middle, and followed to the interface along any field there.", "check_against_measurements": {"summary": "The valence offsets were compared with published measurements on 103 pairs, whatever face was measured, and the conduction offsets on 40, many of them derived from measured gaps. They were 0.91 and 0.93 eV off (root mean square). Half of the valence offsets were within 0.38 eV, but 19 missed by over 1 eV, and the worst by 3.9 eV. Sorted afterwards, those with a face that is said to be made neutral by a partly filled plane, or with a warning of a field, did no better than predicting no change, and those with a gap of over 6 eV were about 1.2 eV off. The work and the dipole are unchecked. About a fifth of the library was added after this comparison: most of its magnets, ordered alloys and semimetals, every crystal of over 24 atoms, and those with Pr, Nd or a noble gas.", "properties": {"valence offset": {"bar": "missed, with a mean error in a change of 0.92 eV, against a bar of 0.35 and 1.76 for predicting no change", "least_change_taken_as_resolved": "0.95 eV"}, "conduction offset": {"bar": "missed, with a mean error in a change of 0.70 eV, against a bar of 0.35 and 1.42 for predicting no change", "least_change_taken_as_resolved": "0.95 eV"}}}, "known_limit": "Our DFT code often warns that a k-mesh, which is shifted off Γ, lacks the crystal's symmetry. For 107 bulk crystals with that warning, the HSE06 gaps were within 0.1 eV of VASP's. Its effect on the slabs is untested.", "warnings": ["Nothing tests how far the two crystals would react in time, or whether this interface could be grown. Other faces, endings or oxygen contents can give very different values."], "substrate": {"formula": "Cs2PtCl6", "space_group": "Fm-3m", "lattice_lengths_A": [10.153, 10.153, 10.153], "face": "(111)", "cells_in_the_ending": 1, "outer_planes_before_relaxing": "CsCl₃, Pt at 1.5 Å, CsCl₃ at 2.8 Å", "on_the_relaxed_bare_face": "each element's outermost atom lies at a depth of 0.0 Å for Cs, 0.0 Å for Cl and 1.4 Å for Pt", "hse06_gap_eV": 3.15, "r2scan_rvv10_gap_without_spin_orbit_coupling_eV": 2.18, "spin_orbit_coupling_included": true, "bare_ionisation_energy_eV": 7.33, "bare_electron_affinity_eV": 4.17}, "film": {"formula": "InSe", "space_group": "P6_3/mmc", "lattice_lengths_A": [4.026, 4.026, 16.911], "face": "(0001)", "cells_in_the_ending": 1, "outer_planes_before_relaxing": "Se, In at 1.3 Å", "on_the_relaxed_bare_face": "each element's outermost atom lies at a depth of 0.0 Å for Se and 1.2 Å for In", "note": "The lattice lengths are the unstrained crystal's, and the bare levels the strained film's.", "hse06_gap_eV": 1.12, "r2scan_rvv10_gap_without_spin_orbit_coupling_eV": 0.81, "spin_orbit_coupling_included": true, "bare_ionisation_energy_eV": 5.73, "bare_electron_affinity_eV": 4.61}, "fit": "3 cells of InSe(0001) on 1 of Cs₂PtCl₆(111), with [01-10] along [10-1], in 44.6 Å² and 72 atoms; the film is strained by +3.0% and +3.0% in the plane and −1.9% along its normal", "values": {"valence_offset_eV": 1.85, "conduction_offset_eV": -0.18, "work_of_separation_J_per_m2": 0.19, "shortest_distance_across_A": 3.56, "interface_dipole_eV": 0.26, "alignment": "straddling (type I), with the lower conduction edge in InSe and the higher valence edge in InSe"}, "standard_errors": {}, "definitions": {"valence_offset_eV": "The film's valence edge less the substrate's.", "conduction_offset_eV": "The film's conduction edge less the substrate's.", "work_of_separation_J_per_m2": "The energy to part the interface into two relaxed slabs, with the film still strained.", "shortest_distance_across_A": "The shortest distance between an atom of the substrate and one of the film.", "interface_dipole_eV": "How far joining raises the film's levels against the substrate's, from where a common vacuum level puts them."}, "search": ["the learned potential PET-MAD, with D3's dispersion, relaxed 32 placings, and has a work of separation of 0.20 J/m² for this one", "Cs₂PtCl₆ ends, before relaxing and in one cell of its face, in CsCl₃, Pt at 1.5 Å, CsCl₃ at 2.8 Å", "InSe ends, before relaxing and in one cell of its face, in Se, In at 1.3 Å"], "other_endings": [], "bonding": "shortest distance across 3.56 Å (Se–Cs, the film's atom first); contacts within 1.17 times their covalent radii and 0.7 Å of both atoms' shortest: Se–Cs 2.2 per nm² at 3.56 Å", "structure": {"cell_A": [[7.179, 0.0, 0.0], [-3.59, 6.217, 0.0], [0.0, 0.0, 60.48]], "symbols": "Cs Cl Cl Cl Pt Cl Cl Cl Cs Cs Cl Cl Cl Pt Cl Cl Cl Cs Cs Cl Cl Cl Pt Cl Cl Cl Cs Cs Cl Cl Cl Pt Cl Cl Cl Cs Se In In Se Se In In Se Se In In Se Se In In Se Se In In Se Se In In Se Se In In Se Se In In Se Se In In Se", "substrate_atoms": 36, "positions_from_the_learned_potential_A": [[0.0, 4.14, 7.47], [5.53, 0.96, 7.53], [3.59, 4.31, 7.53], [1.66, 0.96, 7.53], [0.0, 0.0, 8.88], [-1.94, 5.27, 10.24], [0.0, 1.91, 10.24], [1.94, 5.26, 10.24], [3.6, 2.08, 10.38], [0.0, 0.0, 13.32], [1.94, 3.03, 13.43], [3.59, 0.16, 13.43], [5.24, 3.03, 13.43], [3.59, 2.07, 14.78], [5.24, 1.12, 16.13], [3.59, 3.98, 16.13], [1.94, 1.12, 16.13], [0.0, 4.14, 16.25], [3.59, 2.07, 19.18], [-1.65, 5.1, 19.29], [0.0, 2.24, 19.29], [1.65, 5.1, 19.29], [0.0, 4.14, 20.64], [1.65, 3.19, 22.0], [-0.0, 6.05, 22.0], [-1.65, 3.19, 22.0], [0.0, 0.0, 22.11], [-0.0, 4.14, 25.04], [5.53, 0.94, 25.19], [3.58, 4.33, 25.2], [1.62, 0.94, 25.2], [7.16, 0.0, 26.58], [-1.96, 5.27, 27.95], [-0.02, 1.93, 27.93], [1.91, 5.26, 27.94], [3.58, 2.07, 27.76], [-0.06, 0.12, 53.01], [-1.26, 2.2, 51.81], [-1.26, 2.2, 49.0], [-0.07, 0.13, 47.8], [-1.27, 2.19, 44.7], [7.11, 0.12, 43.5], [7.11, 0.12, 40.71], [5.91, 2.19, 39.5], [7.11, 0.12, 36.41], [-1.26, 2.19, 35.21], [-1.2, 2.18, 32.41], [-0.06, 0.12, 31.16], [3.53, 2.19, 53.01], [2.33, 4.27, 51.81], [2.32, 4.27, 49.0], [3.52, 2.2, 47.8], [2.32, 4.27, 44.7], [3.52, 2.19, 43.5], [3.52, 2.19, 40.71], [2.32, 4.26, 39.5], [3.52, 2.19, 36.41], [2.32, 4.27, 35.21], [2.31, 4.32, 32.41], [3.53, 2.19, 31.33], [-0.06, 4.27, 53.01], [2.33, 0.12, 51.81], [2.32, 0.13, 49.0], [-0.07, 4.27, 47.8], [2.32, 0.12, 44.7], [-0.07, 4.27, 43.5], [-0.07, 4.26, 40.71], [2.32, 0.12, 39.5], [-0.07, 4.26, 36.41], [2.32, 0.11, 35.21], [2.29, 0.07, 32.41], [-0.06, 4.26, 31.17]], "relaxed_positions_A": [[0.0, 4.14, 7.47], [5.53, 0.96, 7.53], [3.59, 4.31, 7.53], [1.66, 0.96, 7.53], [0.0, 0.0, 8.88], [-1.94, 5.27, 10.24], [0.0, 1.91, 10.24], [1.94, 5.26, 10.24], [3.6, 2.08, 10.38], [0.0, 0.0, 13.32], [1.94, 3.03, 13.43], [3.59, 0.16, 13.43], [5.24, 3.03, 13.43], [3.59, 2.07, 14.78], [5.24, 1.12, 16.13], [3.59, 3.98, 16.13], [1.94, 1.12, 16.13], [0.0, 4.14, 16.25], [3.59, 2.07, 19.18], [-1.65, 5.1, 19.29], [0.0, 2.24, 19.29], [1.65, 5.1, 19.29], [0.0, 4.14, 20.64], [1.65, 3.19, 22.0], [0.0, 6.05, 22.0], [-1.65, 3.19, 22.0], [0.0, 0.0, 22.11], [-0.01, 4.15, 25.06], [5.52, 0.95, 25.15], [3.58, 4.32, 25.17], [1.63, 0.95, 25.16], [7.17, 0.01, 26.54], [-1.96, 5.27, 27.9], [-0.02, 1.92, 27.88], [1.92, 5.27, 27.89], [3.58, 2.07, 27.77], [-0.06, 0.12, 53.01], [-1.26, 2.19, 51.81], [-1.26, 2.2, 49.01], [-0.07, 0.13, 47.81], [-1.26, 2.19, 44.71], [7.11, 0.12, 43.51], [7.11, 0.11, 40.71], [5.92, 2.19, 39.51], [7.11, 0.12, 36.41], [-1.26, 2.19, 35.22], [-1.21, 2.19, 32.43], [-0.07, 0.11, 31.19], [3.53, 2.19, 53.01], [2.33, 4.27, 51.81], [2.33, 4.27, 49.01], [3.52, 2.2, 47.81], [2.33, 4.26, 44.71], [3.52, 2.19, 43.51], [3.52, 2.19, 40.71], [2.33, 4.26, 39.51], [3.52, 2.19, 36.41], [2.32, 4.26, 35.22], [2.3, 4.31, 32.42], [3.52, 2.19, 31.33], [-0.06, 4.26, 53.01], [2.33, 0.12, 51.81], [2.33, 0.12, 49.01], [-0.07, 4.27, 47.81], [2.33, 0.12, 44.71], [-0.07, 4.26, 43.51], [-0.07, 4.26, 40.71], [2.33, 0.11, 39.51], [-0.07, 4.26, 36.41], [2.33, 0.11, 35.22], [2.3, 0.07, 32.42], [-0.07, 4.26, 31.17]], "largest_force_eV_per_A": 0.014}, "run_times": ["structure search with the learned potential PET-MAD and D3 (72 atoms): 144 s on 16 vCPUs (AMD EPYC).", "r²SCAN+rVV10 potentials and edges of a bulk crystal in our DFT code, 2 runs (8 to 9 atoms): 8 s each on 16 vCPUs (AMD EPYC, Intel Xeon).", "HSE06 band edges of a bulk crystal in our DFT code, 2 runs (8 to 9 atoms): 10 to 14 s each on 16 vCPUs (AMD EPYC, Intel Xeon).", "r²SCAN+rVV10 relaxation of a slab in our DFT code, 3 runs (36 to 72 atoms): 24 to 351 s each on 16 vCPUs (AMD EPYC).", "r²SCAN+rVV10 single point of a slab in our DFT code, 3 runs (36 to 72 atoms): 25 to 165 s each on 16 vCPUs (AMD EPYC, Intel Xeon)."]}